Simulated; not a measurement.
{"material": "R-3c AlF₃(0001) on C2/c Y₂SiO₅(11-1)", "family": "junctions of semiconductors and insulators", "design": {"substrate": "Y2SiO5", "film": "AlF3", "fit": 1}, "method": "One abrupt interface between two stoichiometric slabs in vacuum, at 0 K, with the film strained to the substrate. Indices are on the axes of each space group's standard setting. Each crystal was relaxed beforehand in r²SCAN+rVV10 in VASP. The learned potential PET-MAD ranked its faces and endings, and with D3 chose the arrangement, and but for magnetic metals and some other magnets set the film's thinning and inner displacements and each slab's far face, which DFT holds as they are. r²SCAN+rVV10 in our DFT code (PAW, 480 eV, dipole correction) relaxed up to 6 Å on each side of the interface, and the same atoms of each slab alone, for up to three pairs of endings. The values are those of the pair with the highest work of separation less the cost of its two cuts, which is the potential's less what the bare slabs gain in DFT. Band edges are those of the unstrained bulk crystals in HSE06, plus any spin–orbit shift from r²SCAN in VASP, lined up by the atoms' potentials in each slab's middle, and followed to the interface along any field there.", "check_against_measurements": {"summary": "The valence offsets were compared with published measurements on 103 pairs, whatever face was measured, and the conduction offsets on 40, many of them derived from measured gaps. They were 0.91 and 0.93 eV off (root mean square). Half of the valence offsets were within 0.38 eV, but 19 missed by over 1 eV, and the worst by 3.9 eV. Sorted afterwards, those with a face that is said to be made neutral by a partly filled plane, or with a warning of a field, did no better than predicting no change, and those with a gap of over 6 eV were about 1.2 eV off. The work and the dipole are unchecked. About a fifth of the library was added after this comparison: most of its magnets, ordered alloys and semimetals, every crystal of over 24 atoms, and those with Pr, Nd or a noble gas.", "properties": {"valence offset": {"bar": "missed, with a mean error in a change of 0.92 eV, against a bar of 0.35 and 1.76 for predicting no change", "least_change_taken_as_resolved": "0.95 eV"}, "conduction offset": {"bar": "missed, with a mean error in a change of 0.70 eV, against a bar of 0.35 and 1.42 for predicting no change", "least_change_taken_as_resolved": "0.95 eV"}}}, "known_limit": "Our DFT code often warns that a k-mesh, which is shifted off Γ, lacks the crystal's symmetry. For 107 bulk crystals with that warning, the HSE06 gaps were within 0.1 eV of VASP's. Its effect on the slabs is untested.", "warnings": ["Only those faces of Y₂SiO₅ that have small cells were tried, so it may have one of lower energy.", "Nothing tests how far the two crystals would react in time, or whether this interface could be grown. Other faces, endings or oxygen contents can give very different values."], "caution": "Some of these results are doubtful; see the notes after them.", "substrate": {"formula": "Y2SiO5", "space_group": "C2/c", "lattice_lengths_A": [14.412, 6.704, 10.377], "face": "(11-1)", "cells_in_the_ending": 1, "outer_planes_before_relaxing": "YO₂, YSiO₃ at 0.9 Å, Y₂O at 1.6 Å, O₂ at 2.1 Å (the cut goes through a plane of YO₃, and leaves it partly filled, with YO₂)", "on_the_relaxed_bare_face": "each element's outermost atom lies at a depth of 0.0 Å for O, 0.3 Å for Y and 1.0 Å for Si", "hse06_gap_eV": 6.56, "r2scan_rvv10_gap_without_spin_orbit_coupling_eV": 5.42, "spin_orbit_coupling_included": true, "bare_ionisation_energy_eV": 6.91, "bare_electron_affinity_eV": 0.35}, "film": {"formula": "AlF3", "space_group": "R-3c", "lattice_lengths_A": [4.795, 4.795, 12.48], "face": "(0001)", "cells_in_the_ending": 2, "outer_planes_before_relaxing": "F₃, Al₂ at 1.0 Å, F₆ at 2.1 Å", "on_the_relaxed_bare_face": "each element's outermost atom lies at a depth of 0.0 Å for F and 1.4 Å for Al", "note": "The lattice lengths are the unstrained crystal's, and the bare levels the strained film's.", "hse06_gap_eV": 10.75, "r2scan_rvv10_gap_without_spin_orbit_coupling_eV": 9.22, "spin_orbit_coupling_included": false, "bare_ionisation_energy_eV": 14.54, "bare_electron_affinity_eV": 3.79}, "fit": "4 cells of AlF₃(0001) on 1 of Y₂SiO₅(11-1), with [1-100] along [1-10], in 75.9 Å² and 272 atoms; the film is strained by −0.4% and −4.4% in the plane and +1.1% along its normal", "values": {"valence_offset_eV": -4.49, "conduction_offset_eV": -0.3, "work_of_separation_J_per_m2": 1.79, "shortest_distance_across_A": 1.74, "interface_dipole_eV": 3.14, "alignment": "staggered (type II), with the lower conduction edge in AlF₃ and the higher valence edge in Y₂SiO₅"}, "standard_errors": {}, "definitions": {"valence_offset_eV": "The film's valence edge less the substrate's.", "conduction_offset_eV": "The film's conduction edge less the substrate's.", "work_of_separation_J_per_m2": "The energy to part the interface into two relaxed slabs, with the film still strained.", "shortest_distance_across_A": "The shortest distance between an atom of the substrate and one of the film.", "interface_dipole_eV": "How far joining raises the film's levels against the substrate's, from where a common vacuum level puts them."}, "search": ["the learned potential PET-MAD, with D3's dispersion, relaxed 32 placings of 2 pairs of endings, and has a work of separation of 1.82 J/m² for this one", "Y₂SiO₅ ends, before relaxing and in one cell of its face, in YO₂, YSiO₃ at 0.9 Å, Y₂O at 1.6 Å, O₂ at 2.1 Å (the cut goes through a plane of YO₃, and leaves it partly filled, with YO₂)", "AlF₃(0001) is made neutral by a partly filled outer plane, and ends, before relaxing and in 2 cells of its face, in F₃, Al₂ at 1.0 Å, F₆ at 2.1 Å"], "other_endings": ["in the same DFT with AlF₃ ending in F, Al at 1.0 Å, F₅ at 2.1 Å, which ranks 0.38 J/m² behind: valence offset −3.65 eV, conduction offset +0.54 eV, dipole +3.00 eV and work of separation 1.39 J/m², with a bare ionisation energy of 13.55 eV for AlF₃ and Al–O nearest across (its joined cell's furthest atom, of F, moved 1.26 Å; less sure, for a rearranged joined cell, a rearranged bare slab and the start of a reaction or of mixing)"], "bonding": "shortest distance across 1.74 Å (Al–O, the film's atom first); contacts within 1.17 times their covalent radii and 0.7 Å of both atoms' shortest: Al–O 2.6 per nm² at 1.74–1.75 Å, F–Y 7.9 per nm² at 2.25–2.48 Å", "structure": {"cell_A": [[7.948, 0.0, 0.0], [-0.104, 9.545, 0.0], [0.0, 0.0, 56.0]], "symbols": "O O Y O O Y O Si O Y Y O O O Si O O Si O O O Y Y O Si O Y O O Y O O O O Y O O Y O Si O Y Y O O O Si O O Si O O O Y Y O Si O Y O O Y O O O O Y O O Y O Si O Y Y O O O Si O O Si O O O Y Y O Si O Y O O Y O O O O Y O O Y O Si O Y Y O O O Si O O Si O O O Y Y O Si O Y O O Y O O F F F Al Al F F F F F F Al Al F F F F F F Al Al F F F F F F Al Al F F F F F F Al Al F F F F F F Al Al F F F F F F Al Al F F F F F F Al Al F F F F F F Al Al F F F F F F Al Al F F F F F F Al Al F F F F F F Al Al F F F F F F Al Al F F F F F F Al Al F F F F F F Al Al F F F F F F Al Al F F F F F F Al Al F F F F F F Al Al F F F", "substrate_atoms": 128, "positions_from_the_learned_potential_A": [[3.55, 8.67, 7.06], [0.92, 3.66, 7.23], [4.08, 6.62, 7.38], [0.16, 1.09, 8.16], [2.62, 1.52, 7.84], [1.41, 8.83, 7.92], [5.45, 4.92, 7.85], [1.23, 2.33, 8.08], [2.19, 6.56, 8.26], [4.39, 0.55, 8.64], [0.46, 5.21, 8.69], [7.53, 7.51, 8.69], [4.87, 7.45, 9.21], [5.33, 2.5, 9.2], [5.3, 4.13, 9.26], [1.17, 2.96, 9.63], [2.55, 8.98, 9.76], [6.35, 7.93, 9.75], [6.09, 9.52, 9.97], [6.7, 4.43, 10.11], [4.0, 4.66, 10.1], [3.17, 6.75, 10.62], [7.22, 1.97, 10.52], [1.36, 5.56, 10.78], [2.29, 0.06, 11.24], [6.56, 7.28, 11.22], [2.39, 3.55, 11.36], [0.72, 0.31, 11.41], [3.17, 1.41, 11.41], [7.48, 5.4, 12.03], [2.82, 8.43, 12.17], [0.4, 3.33, 12.29], [6.28, 1.48, 12.53], [3.73, 5.92, 12.69], [7.01, 8.9, 12.77], [3.51, 3.38, 13.38], [5.94, 4.47, 13.38], [4.28, 1.24, 13.41], [0.18, 7.06, 13.49], [4.36, 4.74, 13.62], [5.17, 8.8, 13.98], [7.34, 2.8, 14.17], [3.34, 7.6, 14.23], [2.6, 0.2, 14.54], [7.85, 0.33, 14.7], [0.32, 4.82, 14.89], [0.21, 6.44, 14.99], [4.05, 5.29, 15.14], [5.45, 1.88, 15.25], [1.34, 0.72, 15.39], [1.23, 2.35, 15.5], [1.64, 6.84, 15.69], [6.89, 6.97, 15.85], [6.05, 9.11, 16.16], [2.15, 4.36, 16.21], [4.22, 7.9, 16.41], [5.13, 2.43, 16.77], [1.37, 0.11, 16.9], [5.22, 5.93, 16.98], [3.56, 2.69, 17.01], [5.99, 3.79, 17.01], [2.38, 7.8, 17.62], [5.77, 1.24, 17.7], [3.21, 5.69, 17.86], [1.16, 3.86, 18.12], [6.56, 8.31, 18.28], [2.0, 1.74, 18.36], [6.33, 5.76, 18.97], [0.82, 6.86, 18.97], [7.1, 3.62, 19.0], [3.01, 9.44, 19.08], [7.19, 7.12, 19.21], [0.16, 1.64, 19.57], [2.22, 5.19, 19.77], [6.28, 0.44, 19.82], [5.43, 2.58, 20.13], [2.73, 2.71, 20.29], [3.15, 7.2, 20.48], [3.04, 8.83, 20.58], [6.87, 7.67, 20.73], [0.33, 4.26, 20.84], [4.17, 3.11, 20.99], [4.06, 4.73, 21.09], [4.47, 9.22, 21.28], [1.77, 9.35, 21.44], [1.03, 1.95, 21.75], [4.98, 6.75, 21.81], [7.15, 0.74, 22.0], [0.01, 4.81, 22.36], [4.19, 2.49, 22.49], [0.1, 8.31, 22.57], [6.39, 5.07, 22.6], [0.87, 6.17, 22.6], [5.31, 0.65, 23.21], [0.65, 3.63, 23.29], [6.04, 8.07, 23.45], [3.94, 6.26, 23.73], [1.48, 1.07, 23.79], [4.83, 4.16, 23.95], [1.26, 8.08, 24.54], [3.63, 9.29, 24.54], [1.94, 5.93, 24.66], [5.98, 2.34, 24.67], [2.05, 9.48, 24.74], [3.0, 3.95, 25.11], [5.05, 7.58, 25.42], [1.17, 2.75, 25.36], [0.28, 4.84, 25.87], [5.53, 5.19, 25.86], [6.22, 0.05, 25.87], [6.02, 1.64, 26.13], [1.75, 0.55, 26.2], [2.96, 6.24, 26.69], [6.95, 5.47, 26.68], [7.0, 7.1, 26.68], [7.44, 1.99, 26.88], [4.75, 2.08, 27.03], [3.88, 4.22, 27.29], [7.78, 9.09, 27.43], [2.12, 2.97, 27.48], [2.96, 7.34, 27.91], [6.74, 4.73, 28.1], [3.12, 0.8, 27.95], [1.63, 8.22, 28.13], [4.09, 8.39, 27.38], [0.27, 3.14, 28.58], [3.2, 6.57, 29.32], [1.02, 1.08, 29.23], [7.22, 6.04, 48.94], [4.89, 3.14, 48.34], [2.33, 3.81, 48.71], [7.23, 6.05, 47.32], [3.48, 3.56, 47.54], [4.43, 4.66, 46.45], [3.43, 2.14, 46.44], [5.97, 1.84, 46.35], [0.52, 2.24, 46.5], [7.48, 4.53, 46.53], [2.05, 4.22, 46.32], [4.52, 6.05, 45.35], [0.7, 3.68, 45.37], [4.76, 2.75, 44.32], [5.68, 5.13, 44.31], [3.22, 5.48, 44.28], [0.75, 5.16, 44.33], [1.75, 2.73, 44.29], [7.24, 3.14, 44.36], [5.89, 3.67, 43.27], [1.88, 6.05, 43.24], [3.05, 2.21, 42.2], [2.07, 4.59, 42.2], [4.54, 4.23, 42.2], [6.99, 4.6, 42.2], [6.07, 2.21, 42.2], [0.6, 1.84, 42.2], [3.22, 3.67, 41.15], [7.17, 6.06, 41.15], [3.39, 5.13, 40.1], [4.36, 2.74, 40.1], [1.9, 3.11, 40.1], [7.39, 2.74, 40.1], [0.36, 5.13, 40.1], [5.84, 5.5, 40.1], [4.52, 6.05, 39.05], [0.57, 3.67, 39.05], [1.7, 4.6, 38.0], [0.77, 2.21, 38.0], [3.24, 1.84, 38.0], [5.7, 2.21, 38.0], [4.72, 4.59, 38.0], [7.19, 4.23, 38.0], [1.87, 6.06, 36.95], [5.87, 3.67, 36.95], [2.09, 2.74, 35.89], [3.01, 5.13, 35.89], [0.55, 5.5, 35.89], [6.04, 5.13, 35.89], [7.01, 2.74, 35.89], [4.55, 3.11, 35.89], [3.2, 3.68, 34.87], [7.15, 6.07, 34.86], [0.33, 2.24, 33.71], [7.31, 4.61, 33.8], [1.88, 4.22, 33.78], [4.35, 4.58, 33.78], [3.35, 2.19, 33.86], [5.84, 1.86, 33.83], [0.5, 3.77, 32.72], [4.5, 6.05, 32.75], [0.76, 5.25, 31.74], [1.54, 2.83, 31.53], [7.1, 3.32, 31.61], [4.59, 2.78, 31.83], [5.61, 5.2, 31.56], [3.18, 5.42, 31.73], [1.88, 1.27, 30.73], [5.56, 3.63, 30.68], [6.24, 2.45, 29.6], [3.25, 1.97, 29.86], [4.41, 4.2, 29.55], [7.27, 1.27, 48.94], [4.84, 7.91, 48.34], [2.28, 8.58, 48.71], [7.28, 1.28, 47.32], [3.42, 8.34, 47.54], [4.38, 9.43, 46.45], [3.38, 6.91, 46.44], [5.92, 6.62, 46.35], [0.46, 7.01, 46.5], [7.43, 9.31, 46.53], [2.0, 8.99, 46.32], [4.57, 1.28, 45.35], [0.64, 8.46, 45.37], [4.71, 7.52, 44.32], [5.74, 0.36, 44.31], [3.28, 0.71, 44.28], [0.8, 0.38, 44.33], [1.7, 7.51, 44.29], [7.19, 7.91, 44.36], [5.84, 8.44, 43.27], [1.93, 1.28, 43.24], [2.99, 6.99, 42.2], [2.02, 9.37, 42.2], [4.49, 9.0, 42.2], [6.94, 9.37, 42.2], [6.02, 6.98, 42.2], [0.54, 6.61, 42.2], [3.17, 8.44, 41.15], [7.22, 1.28, 41.15], [3.44, 0.35, 40.1], [4.31, 7.52, 40.1], [1.84, 7.88, 40.1], [7.34, 7.51, 40.1], [0.41, 0.36, 40.1], [5.9, 0.73, 40.1], [4.57, 1.28, 39.05], [0.52, 8.44, 39.05], [1.64, 9.37, 38.0], [0.72, 6.98, 38.0], [3.19, 6.61, 38.0], [5.64, 6.99, 38.0], [4.67, 9.37, 38.0], [7.14, 9.0, 38.0], [1.92, 1.28, 36.95], [5.82, 8.44, 36.95], [2.04, 7.51, 35.89], [3.06, 0.36, 35.89], [0.6, 0.73, 35.89], [6.09, 0.35, 35.89], [6.96, 7.52, 35.89], [4.49, 7.88, 35.89], [3.14, 8.43, 34.85], [7.21, 1.29, 34.84], [0.31, 6.96, 33.73], [7.29, 9.36, 33.79], [1.81, 8.92, 33.74], [4.3, 9.33, 33.81], [3.35, 6.96, 33.78], [5.82, 6.63, 33.77], [0.43, 8.41, 32.68], [4.49, 1.29, 32.84], [0.71, 0.35, 31.71], [1.54, 7.56, 31.41], [6.98, 7.96, 31.63], [4.6, 7.5, 31.64], [5.68, 0.52, 31.72], [3.1, 0.67, 31.89], [2.05, 6.06, 30.55], [5.54, 8.64, 30.68], [6.55, 8.66, 29.29], [1.31, 4.92, 29.46], [4.15, 9.22, 29.83]], "relaxed_positions_A": [[3.55, 8.67, 7.06], [0.92, 3.66, 7.23], [4.08, 6.62, 7.38], [0.16, 1.09, 8.16], [2.62, 1.52, 7.84], [1.41, 8.83, 7.92], [5.45, 4.92, 7.85], [1.23, 2.33, 8.08], [2.19, 6.56, 8.26], [4.39, 0.55, 8.64], [0.46, 5.21, 8.69], [7.53, 7.51, 8.69], [4.87, 7.45, 9.21], [5.33, 2.5, 9.2], [5.3, 4.13, 9.26], [1.17, 2.96, 9.63], [2.55, 8.98, 9.76], [6.35, 7.93, 9.75], [6.09, 9.52, 9.97], [6.7, 4.43, 10.11], [4.0, 4.66, 10.1], [3.17, 6.75, 10.62], [7.22, 1.97, 10.52], [1.36, 5.56, 10.78], [2.29, 0.06, 11.24], [6.56, 7.28, 11.22], [2.39, 3.55, 11.36], [0.72, 0.31, 11.41], [3.17, 1.41, 11.41], [7.48, 5.4, 12.03], [2.82, 8.43, 12.17], [0.4, 3.33, 12.29], [6.28, 1.48, 12.53], [3.73, 5.92, 12.69], [7.01, 8.9, 12.77], [3.51, 3.38, 13.38], [5.94, 4.47, 13.38], [4.28, 1.24, 13.41], [0.18, 7.06, 13.49], [4.36, 4.74, 13.62], [5.17, 8.8, 13.98], [7.34, 2.8, 14.17], [3.34, 7.6, 14.23], [2.6, 0.2, 14.54], [7.85, 0.33, 14.7], [0.32, 4.82, 14.89], [0.21, 6.44, 14.99], [4.05, 5.29, 15.14], [5.45, 1.88, 15.25], [1.34, 0.72, 15.39], [1.23, 2.35, 15.5], [1.64, 6.84, 15.69], [6.89, 6.97, 15.85], [6.05, 9.11, 16.16], [2.15, 4.36, 16.21], [4.22, 7.9, 16.41], [5.13, 2.43, 16.77], [1.37, 0.11, 16.9], [5.22, 5.93, 16.98], [3.56, 2.69, 17.01], [5.99, 3.79, 17.01], [2.38, 7.8, 17.62], [5.77, 1.24, 17.7], [3.21, 5.69, 17.86], [1.16, 3.86, 18.12], [6.56, 8.31, 18.28], [2.0, 1.74, 18.36], [6.33, 5.76, 18.97], [0.82, 6.86, 18.97], [7.1, 3.62, 19.0], [3.01, 9.44, 19.08], [7.19, 7.12, 19.21], [0.16, 1.64, 19.57], [2.22, 5.19, 19.77], [6.28, 0.44, 19.82], [5.43, 2.58, 20.13], [2.73, 2.71, 20.29], [3.15, 7.2, 20.48], [3.04, 8.83, 20.58], [6.87, 7.67, 20.73], [0.33, 4.26, 20.84], [4.17, 3.11, 20.99], [4.06, 4.73, 21.09], [4.47, 9.22, 21.28], [1.77, 9.35, 21.44], [1.03, 1.95, 21.75], [4.98, 6.75, 21.81], [7.15, 0.74, 22.0], [0.01, 4.81, 22.36], [4.19, 2.49, 22.49], [0.1, 8.31, 22.57], [6.39, 5.07, 22.6], [0.87, 6.17, 22.6], [5.31, 0.65, 23.21], [0.65, 3.63, 23.29], [6.04, 8.07, 23.45], [3.94, 6.26, 23.75], [1.49, 1.07, 23.79], [4.83, 4.16, 23.93], [1.26, 8.07, 24.56], [3.63, 9.28, 24.55], [1.93, 5.92, 24.65], [5.97, 2.35, 24.67], [2.05, 9.47, 24.74], [3.0, 3.95, 25.12], [5.05, 7.58, 25.41], [1.17, 2.74, 25.35], [0.29, 4.82, 25.93], [5.54, 5.18, 25.86], [6.23, 0.04, 25.87], [6.02, 1.63, 26.12], [1.75, 0.55, 26.21], [2.96, 6.23, 26.71], [6.94, 5.47, 26.7], [6.99, 7.1, 26.7], [7.44, 1.99, 26.87], [4.76, 2.07, 27.04], [3.89, 4.21, 27.26], [7.79, 9.08, 27.41], [2.14, 2.96, 27.47], [2.97, 7.34, 27.92], [6.72, 4.74, 28.13], [3.12, 0.81, 27.94], [1.63, 8.2, 28.14], [4.08, 8.4, 27.38], [0.28, 3.15, 28.54], [3.22, 6.59, 29.34], [1.03, 1.1, 29.22], [7.22, 6.06, 48.93], [4.9, 3.16, 48.33], [2.34, 3.83, 48.71], [7.24, 6.07, 47.32], [3.49, 3.58, 47.54], [4.44, 4.67, 46.45], [3.44, 2.16, 46.43], [5.98, 1.86, 46.35], [0.53, 2.26, 46.5], [7.49, 4.55, 46.52], [2.06, 4.24, 46.31], [4.52, 6.07, 45.35], [0.71, 3.7, 45.37], [4.77, 2.77, 44.32], [5.69, 5.15, 44.3], [3.23, 5.5, 44.27], [0.75, 5.17, 44.32], [1.76, 2.75, 44.28], [7.25, 3.16, 44.35], [5.9, 3.68, 43.26], [1.89, 6.07, 43.24], [3.05, 2.23, 42.2], [2.08, 4.61, 42.2], [4.55, 4.25, 42.2], [7.0, 4.62, 42.2], [6.08, 2.23, 42.2], [0.6, 1.86, 42.2], [3.23, 3.69, 41.15], [7.18, 6.07, 41.15], [3.4, 5.14, 40.09], [4.37, 2.76, 40.09], [1.91, 3.13, 40.09], [7.4, 2.76, 40.09], [0.37, 5.15, 40.09], [5.85, 5.52, 40.09], [4.53, 6.07, 39.04], [0.58, 3.69, 39.04], [1.7, 4.62, 37.99], [0.78, 2.23, 37.99], [3.25, 1.86, 37.99], [5.7, 2.23, 37.99], [4.73, 4.61, 37.99], [7.2, 4.25, 37.99], [1.88, 6.07, 36.94], [5.88, 3.69, 36.94], [2.1, 2.76, 35.89], [3.02, 5.15, 35.89], [0.55, 5.52, 35.89], [6.05, 5.14, 35.89], [7.02, 2.76, 35.89], [4.55, 3.13, 35.89], [3.21, 3.7, 34.85], [7.16, 6.09, 34.84], [0.33, 2.26, 33.7], [7.32, 4.63, 33.8], [1.88, 4.23, 33.78], [4.36, 4.6, 33.78], [3.37, 2.21, 33.86], [5.85, 1.87, 33.84], [0.51, 3.79, 32.7], [4.51, 6.06, 32.72], [0.77, 5.29, 31.77], [1.56, 2.84, 31.55], [7.12, 3.34, 31.6], [4.64, 2.81, 31.83], [5.61, 5.22, 31.55], [3.17, 5.43, 31.73], [1.88, 1.3, 30.72], [5.58, 3.66, 30.63], [6.26, 2.45, 29.6], [3.25, 1.99, 29.86], [4.4, 4.2, 29.53], [7.28, 1.29, 48.93], [4.85, 7.93, 48.33], [2.29, 8.6, 48.71], [7.29, 1.3, 47.32], [3.43, 8.35, 47.54], [4.38, 9.45, 46.45], [3.39, 6.93, 46.43], [5.93, 6.63, 46.35], [0.47, 7.03, 46.5], [7.43, 9.32, 46.52], [2.01, 9.01, 46.31], [4.58, 1.29, 45.35], [0.65, 8.48, 45.37], [4.71, 7.54, 44.32], [5.74, 0.38, 44.3], [3.28, 0.73, 44.27], [0.81, 0.4, 44.32], [1.71, 7.52, 44.28], [7.19, 7.93, 44.35], [5.84, 8.46, 43.26], [1.94, 1.29, 43.24], [3.0, 7.0, 42.2], [2.03, 9.38, 42.2], [4.5, 9.02, 42.2], [6.95, 9.39, 42.2], [6.03, 7.0, 42.2], [0.55, 6.63, 42.2], [3.18, 8.46, 41.15], [7.23, 1.3, 41.15], [3.45, 0.37, 40.09], [4.32, 7.54, 40.09], [1.85, 7.9, 40.09], [7.35, 7.53, 40.09], [0.42, 0.38, 40.09], [5.9, 0.74, 40.09], [4.58, 1.3, 39.04], [0.53, 8.46, 39.04], [1.65, 9.39, 37.99], [0.73, 7.0, 37.99], [3.2, 6.63, 37.99], [5.65, 7.0, 37.99], [4.68, 9.38, 37.99], [7.15, 9.02, 37.99], [1.93, 1.3, 36.94], [5.82, 8.46, 36.94], [2.05, 7.53, 35.89], [3.07, 0.38, 35.89], [0.61, 0.74, 35.89], [6.1, 0.37, 35.89], [6.97, 7.54, 35.89], [4.5, 7.9, 35.89], [3.15, 8.45, 34.83], [7.22, 1.31, 34.82], [0.31, 6.99, 33.73], [7.3, 9.37, 33.8], [1.81, 8.93, 33.74], [4.31, 9.36, 33.81], [3.37, 6.98, 33.78], [5.82, 6.63, 33.77], [0.44, 8.43, 32.67], [4.5, 1.31, 32.82], [0.71, 0.38, 31.71], [1.54, 7.57, 31.42], [6.98, 7.98, 31.63], [4.61, 7.51, 31.64], [5.69, 0.51, 31.72], [3.12, 0.7, 31.88], [2.05, 6.08, 30.54], [5.54, 8.65, 30.66], [6.56, 8.66, 29.29], [1.3, 4.93, 29.47], [4.15, 9.23, 29.84]], "largest_force_eV_per_A": 0.146}, "notes_on_the_results": {"warnings": ["Y₂SiO₅'s bare levels, and so the dipole, are those of its partly filled plane, and may be far from a real surface's. So may the line-up, where the crystals hardly bond.", "AlF₃'s bare levels, and so the dipole, are those of its partly filled plane, and may be far from a real surface's. So may the line-up, where the crystals hardly bond.", "The joined cell has rearranged, moving an atom of F in AlF₃ by 2.7 Å, and another search could end elsewhere.", "Alone, the slab of AlF₃ has rearranged, moving an atom of F by 1.7 Å, much as in the joined cell. Its bare levels are that slab's, and the work is measured against it."]}, "run_times": ["structure search with the learned potential PET-MAD and D3 (272 atoms): 1,315 s on 16 vCPUs (Intel Xeon).", "r²SCAN+rVV10 potentials and edges of a bulk crystal in our DFT code, 2 runs (8 to 32 atoms): 9 to 22 s each on 16 vCPUs (AMD EPYC, Intel Xeon).", "HSE06 band edges of a bulk crystal in our DFT code (32 atoms): 7 s on 60 vCPUs (AMD EPYC).", "HSE06 band edges of a bulk crystal in our DFT code (8 atoms): 10 s on 16 vCPUs (Intel Xeon).", "r²SCAN+rVV10 relaxation of a slab in our DFT code, 5 runs (128 to 272 atoms): 106 to 996 s each on 16 vCPUs (AMD EPYC).", "r²SCAN+rVV10 single point of a slab in our DFT code, 5 runs (128 to 272 atoms): 70 to 318 s each on 16 vCPUs (AMD EPYC, Intel Xeon)."]}